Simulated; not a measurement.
{"formula": "La6IrCl11", "space_group": "C2/m", "property": "orbital make-up of the electronic states", "method": {"name": "r²SCAN+rVV10, with Löwdin's projections of the states", "program": "our DFT code", "known_error": "In our tests on 61 crystals, our DFT code and VASP agreed within 0.05 eV on a centre and 1 point on a share nine times in ten, but another choice of orbitals often changes a share by 10 to 60% of itself, and typically moves a centre by 0.1 eV, or by 0.3 for an early metal's d and 0.7 for a metal's p."}, "notes": ["Our DFT code projects the states on free atoms' orbitals, made orthogonal by Löwdin's method, and our own script averages over energy, so counts and shares are approximate.", "A shell's centre is the mean energy of the middle 80% of its filled states, over all its element's atoms, and its marks are the means around their 10% and 90% points. Its count includes its share of the bonds, so a formally empty shell has one too.", "Energies are from the valence-band top, and states are counted down to −12 eV, or −17 for La 5d and Cl 3p. A shell may have gaps between its marks, so its centre is a mean and needn't be a level. Weight in a distant band can pull a mark far out, and the centre too.", "The shares of the highest filled and the lowest empty state are means over any states that are degenerate with them. Those within 0.3 eV can differ, since a flatter band nearby can outweigh that state.", "The rest of the states lies in shells that aren't named, such as most elements' outer s, or in no orbital, as between the atoms. Most metals' empty p shells aren't projected on, so their neighbours' counts and shares take in part of that weight.", "The d shell of La is wide enough to take in part of the neighbours' states, so its weight in the filled states can be too high.", "The f shell of La is empty in the free atom, so its count is mixed in from other states, and its weight in the filled states depends much on the projection.", "r²SCAN puts the empty f levels of La too low, so their share of the lowest empty states can be too high.", "These states are calculated without spin–orbit coupling, which would split Ir 5d."], "caution": "The crystal's structure or ground state is in some doubt; see the notes after the results.", "values": {"filled_shells": {"La 5d": {"electrons_per_atom": 1.7, "centre_eV": -3.6, "lower_mark_eV": -6.8, "upper_mark_eV": -0.1}, "La 4f": {"electrons_per_atom": 0.2, "centre_eV": -3.46, "lower_mark_eV": -5.9, "upper_mark_eV": -0.2}, "Ir 5d": {"electrons_per_atom": 7.7, "centre_eV": -2.66, "lower_mark_eV": -3.1, "upper_mark_eV": -2.3}, "Cl 3p": {"electrons_per_atom": 5.4, "centre_eV": -5.48, "lower_mark_eV": -6.7, "upper_mark_eV": -4.6}}, "shares_within_0.3_eV_of_the_valence_band_top_percent": {"La 5d": 75, "La 4f": 6, "Cl 3p": 4, "the rest": 15}, "shares_within_0.3_eV_of_the_conduction_band_bottom_percent": {"La 5d": 47, "La 4f": 40, "Cl 3p": 2, "Ir 5d": 1, "the rest": 10}, "shares_of_the_highest_filled_state_percent": {"La 5d": 70, "La 4f": 8, "Cl 3p": 6, "the rest": 16}, "shares_of_the_lowest_empty_state_percent": {"La 5d": 55, "La 4f": 28, "Cl 3p": 2, "Ir 5d": 1, "the rest": 13}}, "structure": {"cell": {"a": 10.432, "b": 12.922, "c": 7.434, "beta": 94.76}, "sites": [["La", "4i", 0.1938, 0, 0.2372], ["La", "8j", 0.139, 0.1565, 0.769], ["Ir", "2a", 0, 0, 0], ["Cl", "2c", 0, 0, 0.5], ["Cl", "4i", 0.3103, 0, 0.6326], ["Cl", "8j", 0.1235, 0.2187, 0.3628], ["Cl", "8j", 0.1507, 0.356, 0.946]], "relaxed_in": "r²SCAN+rVV10", "starting_structure": "a guess, made by putting other elements into another crystal's structure, and relaxing or resizing it with learned potentials"}, "ground_state": {"method": "r²SCAN+rVV10", "program": "our DFT code", "energy_above_hull_meV_per_atom": 0, "magnetic_order": "none"}, "notes_on_the_results": {"notes": ["The remaining notes are on the crystal's structure and ground state.", "In our tests on compounds of Rh, Ir, Pd, Pt or Au with oxygen or a halogen, so narrow a gap in r²SCAN+rVV10 was typically 45 to 65% narrower than HSE06's, which may itself be too wide."]}, "run_times": {"this_property": ["Our DFT code, r²SCAN+rVV10 single point with density of states (18 atoms, 4×4×4 k-mesh, 392-point k-mesh for the density of states): 82 s on 16 vCPUs (Intel Xeon)."]}}